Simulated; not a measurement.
{"material": "C2/m Ga₂O₃(100) on P4₂/m La₂Pd₂O₅(110)", "family": "junctions of semiconductors and insulators", "design": {"substrate": "La2Pd2O5", "film": "Ga2O3", "fit": 1}, "method": "One abrupt interface between two stoichiometric slabs in vacuum, at 0 K, with the film strained to the substrate. Indices are on the axes of each space group's standard setting. Each crystal was relaxed beforehand in r²SCAN+rVV10 in VASP. The learned potential PET-MAD ranked its faces and endings, and with D3 chose the arrangement, and but for magnetic metals and some other magnets set the film's thinning and inner displacements and each slab's far face, which DFT holds as they are. r²SCAN+rVV10 in our DFT code (PAW, 480 eV, dipole correction) relaxed up to 6 Å on each side of the interface, and the same atoms of each slab alone, for up to three pairs of endings. The values are those of the pair with the highest work of separation less the cost of its two cuts, which is the potential's less what the bare slabs gain in DFT. Band edges are those of the unstrained bulk crystals in HSE06, plus any spin–orbit shift from r²SCAN in VASP, lined up by the atoms' potentials in each slab's middle, and followed to the interface along any field there.", "check_against_measurements": {"summary": "The valence offsets were compared with published measurements on 103 pairs, whatever face was measured, and the conduction offsets on 40, many of them derived from measured gaps. They were 0.91 and 0.93 eV off (root mean square). Half of the valence offsets were within 0.38 eV, but 19 missed by over 1 eV, and the worst by 3.9 eV. Sorted afterwards, those with a face that is said to be made neutral by a partly filled plane, or with a warning of a field, did no better than predicting no change, and those with a gap of over 6 eV were about 1.2 eV off. The work and the dipole are unchecked. About a fifth of the library was added after this comparison: most of its magnets, ordered alloys and semimetals, every crystal of over 24 atoms, and those with Pr, Nd or a noble gas.", "properties": {"valence offset": {"bar": "missed, with a mean error in a change of 0.92 eV, against a bar of 0.35 and 1.76 for predicting no change", "least_change_taken_as_resolved": "0.95 eV"}, "conduction offset": {"bar": "missed, with a mean error in a change of 0.70 eV, against a bar of 0.35 and 1.42 for predicting no change", "least_change_taken_as_resolved": "0.95 eV"}}}, "known_limit": "Our DFT code often warns that a k-mesh, which is shifted off Γ, lacks the crystal's symmetry. For 107 bulk crystals with that warning, the HSE06 gaps were within 0.1 eV of VASP's. Its effect on the slabs is untested.", "warnings": ["Nothing tests how far the two crystals would react in time, or whether this interface could be grown. Other faces, endings or oxygen contents can give very different values."], "substrate": {"formula": "La2Pd2O5", "space_group": "P4_2/m", "lattice_lengths_A": [6.678, 6.678, 5.611], "face": "(110)", "cells_in_the_ending": 1, "outer_planes_before_relaxing": "LaO₂, Pd at 0.5 Å, LaO₂ at 1.0 Å, Pd at 1.4 Å", "on_the_relaxed_bare_face": "each element's outermost atom lies at a depth of 0.0 Å for O, 0.2 Å for La and 0.4 Å for Pd", "hse06_gap_eV": 2.86, "r2scan_rvv10_gap_without_spin_orbit_coupling_eV": 1.48, "spin_orbit_coupling_included": true, "bare_ionisation_energy_eV": 4.85, "bare_electron_affinity_eV": 1.99}, "film": {"formula": "Ga2O3", "space_group": "C2/m", "lattice_lengths_A": [12.235, 3.04, 5.807], "face": "(100)", "cells_in_the_ending": 1, "outer_planes_before_relaxing": "GaO₂, Ga at 1.0 Å, O₂ at 2.1 Å", "on_the_relaxed_bare_face": "each element's outermost atom lies at a depth of 0.0 Å for O and 0.2 Å for Ga", "note": "The lattice lengths are the unstrained crystal's, and the bare levels the strained film's.", "hse06_gap_eV": 4.17, "r2scan_rvv10_gap_without_spin_orbit_coupling_eV": 2.97, "spin_orbit_coupling_included": true, "bare_ionisation_energy_eV": 8.08, "bare_electron_affinity_eV": 3.91}, "fit": "3 cells of Ga₂O₃(100) on 1 of La₂Pd₂O₅(110), with [001] along [001], in 53.0 Å² and 210 atoms; the film is strained by +3.6% and −3.4% in the plane and +0.1% along its normal", "values": {"valence_offset_eV": -2.21, "conduction_offset_eV": -0.9, "work_of_separation_J_per_m2": 1.19, "shortest_distance_across_A": 1.87, "interface_dipole_eV": 1.02, "alignment": "staggered (type II), with the lower conduction edge in Ga₂O₃ and the higher valence edge in La₂Pd₂O₅"}, "standard_errors": {}, "definitions": {"valence_offset_eV": "The film's valence edge less the substrate's.", "conduction_offset_eV": "The film's conduction edge less the substrate's.", "work_of_separation_J_per_m2": "The energy to part the interface into two relaxed slabs, with the film still strained.", "shortest_distance_across_A": "The shortest distance between an atom of the substrate and one of the film.", "interface_dipole_eV": "How far joining raises the film's levels against the substrate's, from where a common vacuum level puts them."}, "search": ["the learned potential PET-MAD, with D3's dispersion, relaxed 32 placings of 2 pairs of endings, and has a work of separation of 1.34 J/m² for this one", "La₂Pd₂O₅ ends, before relaxing and in one cell of its face, in LaO₂, Pd at 0.5 Å, LaO₂ at 1.0 Å, Pd at 1.4 Å", "Ga₂O₃ ends, before relaxing and in one cell of its face, in GaO₂, Ga at 1.0 Å, O₂ at 2.1 Å"], "other_endings": ["in the same DFT with La₂Pd₂O₅ ending in La, O₂ at 1.1 Å, Pd at 1.6 Å, LaO₂ at 2.1 Å, which ranks 0.65 J/m² behind: valence offset −3.27 eV, conduction offset −1.96 eV, dipole +1.82 eV and work of separation 0.54 J/m², with a bare ionisation energy of 2.99 eV for La₂Pd₂O₅ and O–La nearest across (its joined cell's furthest atom, of La, moved 0.41 Å; less sure, for charge in r²SCAN's own bands)"], "bonding": "shortest distance across 1.87 Å (Ga–O, the film's atom first); contacts within 1.17 times their covalent radii and 0.7 Å of both atoms' shortest: Ga–O 1.9 per nm² at 1.87 Å, O–La 3.8 per nm² at 2.46–2.70 Å", "structure": {"cell_A": [[5.611, 0.0, 0.0], [0.0, 9.444, 0.0], [0.0, 0.0, 60.48]], "symbols": "O O La Pd O O La Pd O O Pd La O O Pd La O O O O La Pd O O La Pd O O Pd La O O Pd La O O O O La Pd O O La Pd O O Pd La O O Pd La O O O O La Pd O O La Pd O O Pd La O O Pd La O O O O La Pd O O La Pd O O Pd La O O Pd La O O O O Ga Ga O O Ga Ga O O O O Ga Ga O O Ga Ga O O O O Ga Ga O O Ga Ga O O O O Ga Ga O O Ga Ga O O O O Ga Ga O O Ga Ga O O O O Ga Ga O O Ga Ga O O O O Ga Ga O O Ga Ga O O O O Ga Ga O O Ga Ga O O O O Ga Ga O O Ga Ga O O O O Ga Ga O O Ga Ga O O O O Ga Ga O O Ga Ga O O O O Ga Ga O O Ga Ga O O", "substrate_atoms": 90, "positions_from_the_learned_potential_A": [[1.45, 3.62, 7.09], [4.16, 3.63, 7.09], [5.61, 8.3, 7.24], [2.8, 5.05, 7.48], [4.2, 6.57, 7.86], [1.41, 6.57, 7.87], [2.81, 1.97, 8.12], [0.0, 3.37, 8.42], [4.23, 9.4, 8.63], [1.38, 9.4, 8.62], [5.61, 6.08, 9.27], [2.81, 7.66, 9.58], [1.38, 2.85, 9.87], [4.24, 2.85, 9.87], [2.8, 4.28, 10.25], [0.0, 0.75, 10.54], [4.17, 5.72, 10.69], [1.44, 5.72, 10.69], [1.43, 8.5, 11.66], [4.18, 8.5, 11.66], [5.61, 3.98, 11.81], [2.81, 0.45, 12.19], [4.25, 1.86, 12.57], [1.36, 1.86, 12.57], [2.81, 6.47, 12.79], [0.0, 8.09, 13.08], [4.21, 4.72, 13.54], [1.4, 4.72, 13.54], [0.0, 1.35, 13.99], [2.81, 2.97, 14.28], [1.36, 7.58, 14.5], [4.25, 7.58, 14.5], [2.81, 8.99, 14.88], [0.0, 5.46, 15.28], [4.17, 0.97, 15.4], [1.45, 0.97, 15.4], [1.45, 3.76, 16.39], [4.17, 3.76, 16.39], [0.0, 8.7, 16.51], [2.81, 5.18, 16.91], [4.25, 6.58, 17.29], [1.36, 6.58, 17.29], [2.81, 1.75, 17.52], [0.0, 3.37, 17.8], [4.21, 0.0, 18.26], [1.4, 0.0, 18.26], [0.0, 6.07, 18.71], [2.81, 7.7, 19.0], [1.36, 2.86, 19.22], [4.25, 2.86, 19.22], [2.81, 4.27, 19.61], [0.0, 0.74, 20.01], [4.17, 5.69, 20.12], [1.45, 5.69, 20.12], [1.45, 8.48, 21.12], [4.17, 8.48, 21.12], [0.0, 3.98, 21.23], [2.81, 0.45, 21.63], [4.25, 1.86, 22.01], [1.36, 1.86, 22.01], [2.81, 6.47, 22.24], [0.0, 8.09, 22.53], [4.21, 4.72, 22.98], [1.4, 4.72, 22.98], [0.0, 1.35, 23.43], [2.81, 2.97, 23.72], [1.36, 7.58, 23.94], [4.25, 7.58, 23.94], [2.81, 8.99, 24.33], [5.6, 5.48, 24.71], [4.19, 0.94, 24.85], [1.43, 0.94, 24.84], [1.44, 3.76, 25.78], [4.16, 3.77, 25.8], [0.01, 8.66, 26.05], [2.79, 5.18, 26.31], [4.21, 6.59, 26.77], [1.34, 6.56, 26.75], [2.89, 1.7, 26.9], [0.01, 3.41, 27.18], [4.28, 0.0, 27.88], [1.47, 9.43, 27.78], [5.61, 6.03, 28.18], [2.78, 7.55, 28.59], [1.46, 2.9, 28.47], [4.24, 2.88, 28.58], [2.79, 4.32, 29.0], [0.14, 1.17, 29.25], [4.13, 5.75, 29.58], [1.44, 5.72, 29.47], [3.93, 5.91, 53.39], [1.5, 5.9, 53.37], [2.72, 7.48, 53.14], [5.52, 5.91, 52.45], [5.5, 7.48, 51.43], [2.74, 7.48, 51.25], [2.71, 5.91, 50.29], [0.01, 4.33, 49.48], [1.14, 5.91, 49.39], [4.25, 5.9, 49.29], [5.38, 7.49, 47.49], [2.84, 4.31, 47.37], [3.99, 5.88, 47.34], [1.28, 7.48, 46.43], [1.26, 5.9, 45.44], [4.15, 5.89, 45.41], [4.12, 7.47, 44.42], [1.42, 5.92, 43.51], [2.57, 7.49, 43.48], [0.03, 7.45, 43.36], [1.18, 5.92, 41.54], [4.25, 5.88, 41.42], [5.4, 7.46, 41.39], [2.69, 5.9, 40.48], [2.67, 7.48, 39.49], [5.56, 7.47, 39.46], [5.53, 5.89, 38.47], [2.83, 4.34, 37.56], [3.97, 5.92, 37.53], [1.43, 5.88, 37.41], [2.57, 7.44, 35.57], [0.06, 4.36, 35.43], [1.21, 5.91, 35.42], [4.09, 7.39, 34.54], [4.08, 5.89, 33.45], [1.31, 5.96, 33.38], [1.22, 7.52, 32.36], [4.32, 5.71, 31.47], [5.19, 7.53, 31.49], [2.59, 7.9, 31.18], [3.93, 2.76, 53.39], [1.5, 2.76, 53.37], [2.72, 4.33, 53.14], [5.52, 2.76, 52.45], [5.5, 4.33, 51.43], [2.74, 4.33, 51.25], [2.71, 2.76, 50.29], [0.01, 1.18, 49.48], [1.14, 2.76, 49.39], [4.25, 2.76, 49.29], [5.38, 4.34, 47.49], [2.84, 1.16, 47.37], [3.99, 2.73, 47.34], [1.28, 4.33, 46.43], [1.26, 2.75, 45.44], [4.15, 2.75, 45.41], [4.12, 4.32, 44.42], [1.42, 2.77, 43.51], [2.57, 4.34, 43.48], [0.03, 4.31, 43.36], [1.18, 2.77, 41.54], [4.25, 2.73, 41.42], [5.4, 4.31, 41.39], [2.69, 2.75, 40.48], [2.67, 4.33, 39.49], [5.56, 4.32, 39.46], [5.53, 2.75, 38.47], [2.83, 1.19, 37.56], [3.97, 2.77, 37.53], [1.43, 2.73, 37.41], [2.57, 4.36, 35.56], [0.07, 1.16, 35.51], [1.18, 2.76, 35.47], [4.09, 4.36, 34.53], [4.1, 2.7, 33.7], [1.35, 2.75, 33.54], [1.34, 4.32, 32.51], [4.05, 2.74, 31.85], [5.41, 4.1, 31.55], [2.92, 4.25, 31.61], [3.93, 9.05, 53.39], [1.5, 9.05, 53.37], [2.72, 1.18, 53.14], [5.52, 9.05, 52.45], [5.5, 1.18, 51.43], [2.74, 1.18, 51.25], [2.71, 9.05, 50.29], [0.01, 7.48, 49.48], [1.14, 9.06, 49.39], [4.25, 9.05, 49.29], [5.38, 1.19, 47.49], [2.84, 7.46, 47.37], [3.99, 9.03, 47.34], [1.28, 1.18, 46.43], [1.26, 9.05, 45.44], [4.15, 9.04, 45.41], [4.12, 1.17, 44.42], [1.42, 9.06, 43.51], [2.57, 1.19, 43.48], [0.03, 1.16, 43.36], [1.18, 9.06, 41.54], [4.25, 9.03, 41.42], [5.4, 1.16, 41.39], [2.69, 9.05, 40.48], [2.67, 1.18, 39.49], [5.56, 1.17, 39.46], [5.53, 9.04, 38.47], [2.83, 7.49, 37.56], [3.97, 9.06, 37.53], [1.43, 9.03, 37.41], [2.55, 1.16, 35.62], [0.04, 7.44, 35.46], [1.19, 9.01, 35.46], [4.1, 1.15, 34.69], [4.02, 9.04, 33.67], [1.29, 9.02, 33.49], [1.31, 1.18, 32.61], [3.95, 9.04, 31.83], [5.3, 1.12, 31.63], [2.81, 1.25, 31.47]], "relaxed_positions_A": [[1.45, 3.62, 7.09], [4.16, 3.63, 7.09], [5.61, 8.3, 7.24], [2.8, 5.05, 7.48], [4.2, 6.57, 7.86], [1.41, 6.57, 7.87], [2.81, 1.97, 8.12], [0.0, 3.37, 8.42], [4.23, 9.4, 8.63], [1.38, 9.4, 8.62], [5.61, 6.08, 9.27], [2.81, 7.66, 9.58], [1.38, 2.85, 9.87], [4.24, 2.85, 9.87], [2.8, 4.28, 10.25], [0.0, 0.75, 10.54], [4.17, 5.72, 10.69], [1.44, 5.72, 10.69], [1.43, 8.5, 11.66], [4.18, 8.5, 11.66], [5.61, 3.98, 11.81], [2.81, 0.45, 12.19], [4.25, 1.86, 12.57], [1.36, 1.86, 12.57], [2.81, 6.47, 12.79], [0.0, 8.09, 13.08], [4.21, 4.72, 13.54], [1.4, 4.72, 13.54], [0.0, 1.35, 13.99], [2.81, 2.97, 14.28], [1.36, 7.58, 14.5], [4.25, 7.58, 14.5], [2.81, 8.99, 14.88], [0.0, 5.46, 15.28], [4.17, 0.97, 15.4], [1.45, 0.97, 15.4], [1.45, 3.76, 16.39], [4.17, 3.76, 16.39], [0.0, 8.7, 16.51], [2.81, 5.18, 16.91], [4.25, 6.58, 17.29], [1.36, 6.58, 17.29], [2.81, 1.75, 17.52], [0.0, 3.37, 17.8], [4.21, 0.0, 18.26], [1.4, 0.0, 18.26], [0.0, 6.07, 18.71], [2.81, 7.7, 19.0], [1.36, 2.86, 19.22], [4.25, 2.86, 19.22], [2.81, 4.27, 19.61], [0.0, 0.74, 20.01], [4.17, 5.69, 20.12], [1.45, 5.69, 20.12], [1.45, 8.48, 21.12], [4.17, 8.48, 21.12], [0.0, 3.98, 21.23], [2.81, 0.45, 21.63], [4.25, 1.86, 22.01], [1.36, 1.86, 22.01], [2.81, 6.47, 22.24], [0.0, 8.09, 22.53], [4.21, 4.72, 22.98], [1.4, 4.72, 22.98], [0.0, 1.35, 23.43], [2.81, 2.97, 23.72], [1.36, 7.58, 23.94], [4.25, 7.58, 23.94], [2.81, 8.99, 24.33], [5.61, 5.47, 24.72], [4.19, 0.94, 24.86], [1.43, 0.94, 24.85], [1.44, 3.76, 25.79], [4.15, 3.77, 25.8], [0.0, 8.66, 26.02], [2.79, 5.18, 26.32], [4.22, 6.59, 26.75], [1.34, 6.58, 26.74], [2.87, 1.73, 26.9], [-0.0, 3.41, 27.19], [4.26, 0.0, 27.88], [1.46, 9.44, 27.78], [5.62, 6.05, 28.18], [2.77, 7.54, 28.53], [1.44, 2.89, 28.49], [4.22, 2.88, 28.61], [2.78, 4.31, 29.02], [0.12, 1.16, 29.21], [4.14, 5.76, 29.58], [1.45, 5.73, 29.49], [3.94, 5.92, 53.39], [1.51, 5.91, 53.37], [2.73, 7.49, 53.14], [5.53, 5.92, 52.45], [5.51, 7.49, 51.43], [2.75, 7.49, 51.25], [2.72, 5.92, 50.29], [0.02, 4.34, 49.48], [1.15, 5.92, 49.39], [4.26, 5.91, 49.29], [5.39, 7.5, 47.49], [2.85, 4.32, 47.37], [4.0, 5.89, 47.34], [1.29, 7.49, 46.43], [1.27, 5.91, 45.44], [4.16, 5.9, 45.41], [4.13, 7.48, 44.42], [1.43, 5.93, 43.51], [2.58, 7.5, 43.48], [0.04, 7.46, 43.36], [1.19, 5.92, 41.54], [4.26, 5.89, 41.42], [5.41, 7.46, 41.39], [2.7, 5.91, 40.48], [2.68, 7.49, 39.49], [5.57, 7.48, 39.46], [5.54, 5.9, 38.47], [2.84, 4.35, 37.56], [3.98, 5.92, 37.53], [1.44, 5.89, 37.41], [2.59, 7.45, 35.59], [0.06, 4.37, 35.45], [1.22, 5.92, 35.41], [4.11, 7.41, 34.53], [4.1, 5.91, 33.47], [1.33, 5.98, 33.4], [1.24, 7.54, 32.36], [4.34, 5.71, 31.44], [5.19, 7.54, 31.54], [2.6, 7.94, 31.19], [3.94, 2.77, 53.39], [1.51, 2.77, 53.37], [2.73, 4.34, 53.14], [5.53, 2.77, 52.45], [5.51, 4.34, 51.43], [2.75, 4.34, 51.25], [2.72, 2.77, 50.29], [0.02, 1.19, 49.48], [1.15, 2.77, 49.39], [4.26, 2.76, 49.29], [5.39, 4.35, 47.49], [2.85, 1.17, 47.37], [4.0, 2.74, 47.34], [1.29, 4.34, 46.43], [1.27, 2.76, 45.44], [4.16, 2.76, 45.41], [4.13, 4.33, 44.42], [1.43, 2.78, 43.51], [2.58, 4.35, 43.48], [0.04, 4.32, 43.36], [1.19, 2.78, 41.54], [4.26, 2.74, 41.42], [5.41, 4.32, 41.39], [2.7, 2.76, 40.48], [2.68, 4.34, 39.49], [5.57, 4.33, 39.46], [5.54, 2.76, 38.47], [2.84, 1.2, 37.56], [3.98, 2.78, 37.53], [1.44, 2.74, 37.41], [2.59, 4.37, 35.58], [0.08, 1.17, 35.54], [1.19, 2.78, 35.46], [4.11, 4.37, 34.52], [4.11, 2.71, 33.71], [1.35, 2.76, 33.55], [1.36, 4.34, 32.51], [4.07, 2.75, 31.84], [5.43, 4.11, 31.57], [2.95, 4.28, 31.66], [3.94, 9.06, 53.39], [1.51, 9.06, 53.37], [2.73, 1.19, 53.14], [5.53, 9.06, 52.45], [5.51, 1.19, 51.43], [2.75, 1.19, 51.25], [2.72, 9.06, 50.29], [0.02, 7.49, 49.48], [1.15, 9.06, 49.39], [4.26, 9.06, 49.29], [5.39, 1.2, 47.49], [2.85, 7.46, 47.37], [4.0, 9.04, 47.34], [1.29, 1.19, 46.43], [1.27, 9.06, 45.44], [4.16, 9.05, 45.41], [4.13, 1.18, 44.42], [1.43, 9.07, 43.51], [2.58, 1.2, 43.48], [0.04, 1.17, 43.36], [1.19, 9.07, 41.54], [4.26, 9.04, 41.42], [5.41, 1.17, 41.39], [2.7, 9.06, 40.48], [2.68, 1.19, 39.49], [5.57, 1.18, 39.46], [5.54, 9.05, 38.47], [2.84, 7.5, 37.56], [3.98, 9.07, 37.53], [1.44, 9.04, 37.41], [2.56, 1.17, 35.63], [0.05, 7.46, 35.49], [1.2, 9.03, 35.45], [4.11, 1.16, 34.68], [4.03, 9.05, 33.68], [1.29, 9.04, 33.51], [1.32, 1.19, 32.6], [3.96, 9.05, 31.83], [5.31, 1.12, 31.63], [2.83, 1.27, 31.51]], "largest_force_eV_per_A": 0.022}, "run_times": ["structure search with the learned potential PET-MAD and D3 (210 atoms): 796 s on 16 vCPUs (Intel Xeon).", "r²SCAN+rVV10 potentials and edges of a bulk crystal in our DFT code, 2 runs (10 to 18 atoms): 6 to 8 s each on 16 vCPUs (AMD EPYC).", "HSE06 band edges of a bulk crystal in our DFT code, 2 runs (10 to 18 atoms): 10 to 20 s each on 16 vCPUs (AMD EPYC, Intel Xeon).", "r²SCAN+rVV10 relaxation of a slab in our DFT code, 5 runs (90 to 210 atoms): 91 to 968 s each on 16 vCPUs (AMD EPYC, Intel Xeon).", "r²SCAN+rVV10 single point of a slab in our DFT code, 5 runs (90 to 210 atoms): 41 to 682 s each on 16 vCPUs (AMD EPYC, Intel Xeon)."]}